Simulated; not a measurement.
{"title": "C dissolved in ordered TiTaN₂, between its sites and at its vacancies", "series": ["C in conducting nitrides, at vacancies", "C in conducting nitrides, between the sites", "Light impurities in ordered TiTaN₂, at N vacancies", "Light impurities in ordered TiTaN₂, at Ta vacancies", "Light impurities in ordered TiTaN₂, at Ti vacancies", "Light impurities in ordered TiTaN₂, between the sites"], "method": "Plane-wave PAW DFT in VASP 6.6.1, in a neutral periodic cell of the ideal crystal, of fixed size, with no spin–orbit coupling. The supercells have no spin, though PBEsol tested the guest's main structures for a moment. The learned potentials PET-OMat-S 1.0 and PET-MAD-S 1.6 proposed structures and shaped the optimiser's steps, and give none of the values. r²SCAN relaxed them with quicker settings: a coarse 2×2×2 k-mesh, a smearing of 0.2 eV, a cutoff of 400 eV, and softer PAW datasets, some with fewer semicore shells. Those also gave the guest's force constants, by central differences with the host held still. Its final energies are single points at 500 eV, with the recommended or harder datasets, on a 5×5×5 mesh in the coarse mesh's density (Harris's energy), extrapolated from a smearing of 0.1 eV to none. For those each structure was given any symmetry that it had within 0.1 Å, and stretched to those datasets' lattice, which was relaxed at 800 eV. r²SCAN+rVV10, PBEsol and RPBE gave single points at those structures on the coarse mesh, stretched to each one's own lattice (for r²SCAN+rVV10 only to first order, by the pressure), and take r²SCAN's correction for the mesh and its force constants. Each relaxed its own gases and elements.", "search": "Each potential relaxed the guest from starts all over the crystal and within 2.8 Å of each vacancy, and shook the lowest forms. Forms with a neighbour of another element in the vacancy, and the guest at that neighbour's site, were also sought. r²SCAN screened the unlike low ones by single points, and relaxed the likeliest. A lower form can be missed, and the guest meets no other defect or guest. Twenty random cases were searched again, harder and from another seed but with the same potentials. They gave no lower interstitial, and one trap that was 0.04 eV lower. ", "definitions": "A solution energy is that of putting one guest atom in the crystal, in the lowest form found, and is positive where that costs energy. It's static unless it has the zero-point energies, of the guest and the gas alone. At a vacancy the guest may take the empty site or lie beside it, and the removed atom joins its own pure element (N₂ gas; body-centred cubic Ta; hexagonal close-packed Ti), so those energies are lower in a crystal that is poor in that element, and the sites are not for one equilibrium. A binding energy is that gained when an interstitial guest meets a vacancy that is already there. A solubility is the guests per host atom in equilibrium with 1 bar of each named gas, for an ideal gas and guests that don't meet. Above about −2 it only says how far the guest's activity must fall for the solution to be dilute, and any compound that the guest forms with the host would cap it. Values at a temperature count the guest's own harmonic vibrations and its equivalent places, but not the host's vibrations, expansion, melting or changes of phase, which can be worth a decade or two. A relaxation volume is the defect's swelling of the crystal at a fixed shape: the rise in the cell's pressure times its volume, over the bulk modulus for an even scaling of the perfect crystal. A free crystal's can differ much where the crystal is anisotropic or its atoms shift under pressure, and a small one even in sign. The strain energy is roughly what the even swelling would release, and hasn't been taken off.", "known_errors": "We found no sound measurement for this sort of guest and host, so these values are unchecked. In tests, a still finer mesh moved solution and binding energies by up to 0.07 eV (6%) in eight cases, harder datasets at 600 eV by up to 0.04 eV (1%) in six, and a self-consistent density moved five solution energies by up to 0.03 eV (1%). Seventeen metals' vacancies were within 3% of a second program's. The fine mesh's own correction can be 0.6 eV (20 to 60%), so the other methods, which borrow it, aren't wholly independent. The cell's size wasn't tested. Relaxation volumes come from the coarse mesh, and were up to 12% off for five interstitials, and probably about 20% for copper's vacancy, though one doubtful test gave 50%.", "doubts": ["Some of these results are doubtful; see the notes after them."], "host": {"name": "ordered TiTaN₂", "structure": "rock salt with its two metals in the γ-LiFeO₂ order, as a model of the random alloy", "space_group": "I4_1/amd (141)", "r²SCAN lattice constants, Å": [4.325, 4.325, 8.662], "r²SCAN bulk modulus, under a uniform stretch with no relaxation, GPa": 323, "supercell": "128 sites, about 12 Å or more from their images", "formation energy, eV per atom": {"r²SCAN": -1.48, "r²SCAN+rVV10": -1.56, "PBEsol": -1.53, "RPBE": -1.12}, "r²SCAN mean Bader charges, e": {"Ti": 1.72, "Ta": 2.0, "N": -1.86}}, "forms": {"as an interstitial": {"solution energy, eV": {"from diamond": {"static": {"r²SCAN": 3.83, "r²SCAN+rVV10": 3.91, "PBEsol": 4.57, "RPBE": 3.95}}, "from CH₄, leaving H₂": {"static": {"r²SCAN": 5.17, "r²SCAN+rVV10": 5.13, "PBEsol": 5.86, "RPBE": 5.4}, "with zero-point energies": {"r²SCAN": 4.63, "r²SCAN+rVV10": 4.59, "PBEsol": 5.33, "RPBE": 4.87}}}, "agreement": "r²SCAN, r²SCAN+rVV10, PBEsol and RPBE put the static solution energy from diamond from 3.83 to 4.57 eV, a spread of 19% of r²SCAN's value.", "log₁₀ of the solubility in this form": {"under CH₄ and H₂": {"100 °C": {"r²SCAN": -59.6, "r²SCAN+rVV10": -59.0, "PBEsol": -68.7, "RPBE": -62.7}, "400 °C": {"r²SCAN": -30.6, "r²SCAN+rVV10": -30.3, "PBEsol": -35.7, "RPBE": -32.4}, "800 °C": {"r²SCAN": -16.9, "r²SCAN+rVV10": -16.7, "PBEsol": -20.1, "RPBE": -18.0}}}, "r²SCAN's lowest form": {"form": "The guest is on a site of N, 0.02 Å from its centre. Site with no atom of its own within 0.7 Å: N (3.0 Å from the guest). An atom of N (3.1 Å from the guest) lies off the sites, or shares one. An atom of N (3.1 Å from the guest) lies off the sites, or shares one.", "guest's nearest atoms' distances, Å": {"Ti": [2.07, 2.12, 2.13], "Ta": [2.09, 2.09, 2.15]}, "guest's Bader charge, e": -2.06, "guest's Bader volume, Å³": 11.1, "quanta of the guest's vibrations, meV": [74, 84, 97], "relaxation volume, Å³": 11.7, "strain energy of the fixed cell, eV": 0.11, "atoms around the guest (x y z from it, Å)": "Ti 0.24 0.00 2.06; Ta -0.03 2.09 -0.02; Ta -0.03 -2.09 -0.02; Ti 2.12 0.00 -0.04; Ti -2.11 0.00 -0.28; Ta 0.05 0.00 -2.15; N -1.67 0.00 2.58; N 2.17 2.17 -0.09; N 2.17 -2.17 -0.09; N 0.06 -2.18 2.17; N 0.06 2.18 2.17; N -2.19 -2.18 -0.12; N -2.19 2.18 -0.12; N 0.00 2.17 -2.24; N 0.00 -2.17 -2.24; N -2.67 0.00 1.63; N 2.20 0.00 -2.22; N 2.28 0.00 2.14; N -2.15 0.00 -2.30"}, "other low forms": [{"static energy over that form, eV": {"r²SCAN": 0.09, "r²SCAN+rVV10": 0.08, "PBEsol": 0.01, "RPBE": 0.04}, "in r²SCAN": {"form": "The guest is on a site of N, 0.04 Å from its centre. Site with no atom of its own within 0.7 Å: N (3.0 Å from the guest). An atom of N (3.1 Å from the guest) lies off the sites, or shares one. An atom of N (3.1 Å from the guest) lies off the sites, or shares one.", "guest's nearest atoms' distances, Å": {"Ti": [2.08, 2.08, 2.1], "Ta": [2.14, 2.14, 2.18]}, "guest's Bader charge, e": -2.04, "guest's Bader volume, Å³": 11.2, "quanta of the guest's vibrations, meV": [79, 82, 89], "relaxation volume, Å³": 11.5, "strain energy of the fixed cell, eV": 0.1, "atoms around the guest (x y z from it, Å)": "Ti 0.00 2.08 0.05; Ti 0.00 -2.08 0.05; Ti -0.24 0.00 -2.09; Ta 2.11 0.00 0.31; Ta -2.14 0.00 0.07; Ta -0.02 0.00 2.18; N -0.06 2.18 -2.12; N -0.06 -2.18 -2.12; N 2.16 2.19 0.09; N 2.16 -2.19 0.09; N -2.19 2.17 0.08; N -2.19 -2.17 0.08; N 2.63 0.00 -1.66; N -2.29 0.00 -2.11; N 1.66 0.00 -2.65; N -0.04 2.20 2.23; N -0.04 -2.20 2.23; N -2.18 0.00 2.25; N 2.13 0.00 2.43"}}, {"static energy over that form, eV": {"r²SCAN": 0.13, "r²SCAN+rVV10": 0.14, "PBEsol": 0.17, "RPBE": 0.14}, "in r²SCAN": {"form": "The guest is on a site of N, 0.02 Å from its centre. Site with no atom of its own within 0.7 Å: N (3.1 Å from the guest). An atom of N (2.9 Å from the guest) lies off the sites, or shares one. An atom of N (3.4 Å from the guest) lies off the sites, or shares one.", "guest's nearest atoms' distances, Å": {"Ti": [2.08, 2.1, 2.12], "Ta": [2.11, 2.12, 2.15]}, "guest's Bader charge, e": -2.02, "guest's Bader volume, Å³": 11.0, "quanta of the guest's vibrations, meV": [79, 85, 92], "relaxation volume, Å³": 11.9, "strain energy of the fixed cell, eV": 0.11, "atoms around the guest (x y z from it, Å)": "Ti 0.03 0.03 2.08; Ti 0.02 -2.10 -0.03; Ta 2.11 0.09 -0.05; Ti -0.20 2.11 -0.03; Ta -2.12 -0.03 -0.02; Ta -0.02 -0.02 -2.15; N 1.71 2.22 -0.56; N 0.01 -2.13 2.13; N 0.05 2.16 2.10; N 2.20 -2.07 -0.03; N -2.16 0.01 2.17; N -2.16 -2.20 -0.01; N 0.01 -2.20 -2.17; N 2.21 -0.02 2.18; N 2.17 -0.02 -2.24; N -2.18 0.00 -2.23; N -2.25 2.19 -0.05; N -0.04 2.18 -2.27; N 2.66 2.15 0.44"}}]}, "at the N vacancy": {"lone vacancy's formation energy, eV": {"r²SCAN": 1.75, "r²SCAN+rVV10": 1.96, "PBEsol": 2.63, "RPBE": 1.52}, "solution energy, with the making of the vacancy, eV": {"from diamond": {"static": {"r²SCAN": 0.71, "r²SCAN+rVV10": 0.89, "PBEsol": 1.41, "RPBE": 0.45}}, "from CH₄, leaving H₂": {"static": {"r²SCAN": 2.06, "r²SCAN+rVV10": 2.11, "PBEsol": 2.71, "RPBE": 1.89}, "with zero-point energies": {"r²SCAN": 1.52, "r²SCAN+rVV10": 1.57, "PBEsol": 2.18, "RPBE": 1.38}}}, "binding energy, eV": {"static": {"r²SCAN": 4.87, "r²SCAN+rVV10": 4.98, "PBEsol": 5.79, "RPBE": 5.03}, "with zero-point energies": {"r²SCAN": 4.87, "r²SCAN+rVV10": 4.98, "PBEsol": 5.78, "RPBE": 5.02}}, "agreement": "r²SCAN, r²SCAN+rVV10, PBEsol and RPBE put the static binding energy from 4.87 to 5.79 eV, a spread of 19% of r²SCAN's value.", "log₁₀ of the vacancies per host atom that would trap half of the guests": {"100 °C": {"r²SCAN": -65.7, "r²SCAN+rVV10": -67.2, "PBEsol": -77.8, "RPBE": -67.7}, "400 °C": {"r²SCAN": -36.3, "r²SCAN+rVV10": -37.1, "PBEsol": -43.0, "RPBE": -37.4}, "800 °C": {"r²SCAN": -22.6, "r²SCAN+rVV10": -23.1, "PBEsol": -26.8, "RPBE": -23.2}}, "in r²SCAN": {"form": "The guest is on a site of N, 0.02 Å from its centre.", "guest's nearest atoms' distances, Å": {"Ti": [2.08, 2.09, 2.09], "Ta": [2.11, 2.11, 2.15]}, "guest's Bader charge, e": -2.06, "guest's Bader volume, Å³": 11.0, "quanta of the guest's vibrations, meV": [79, 85, 93], "relaxation volume, Å³": 2.4, "strain energy of the fixed cell, eV": 0.0, "atoms around the guest (x y z from it, Å)": "Ti 0.00 0.02 2.08; Ti 0.00 2.09 -0.08; Ti 0.00 -2.09 -0.04; Ta -2.11 0.00 -0.04; Ta 2.11 0.00 -0.04; Ta 0.00 -0.04 -2.15; N 0.00 -2.18 2.13; N 0.00 2.20 2.12; N 2.17 -0.03 2.16; N -2.17 -0.03 2.16; N 2.18 2.19 -0.04; N -2.18 2.19 -0.04; N -2.17 -2.20 -0.07; N 2.17 -2.20 -0.07; N 0.00 2.17 -2.21; N -2.17 0.01 -2.24; N 2.17 0.01 -2.24; N 0.00 -2.21 -2.22"}}, "at the Ta vacancy": {"lone vacancy's formation energy, eV": {"r²SCAN": -0.79, "r²SCAN+rVV10": -0.57, "PBEsol": 0.64, "RPBE": -0.42}, "solution energy, with the making of the vacancy, eV": {"from diamond": {"static": {"r²SCAN": 2.95, "r²SCAN+rVV10": 3.2, "PBEsol": 4.66, "RPBE": 3.27}}, "from CH₄, leaving H₂": {"static": {"r²SCAN": 4.3, "r²SCAN+rVV10": 4.42, "PBEsol": 5.95, "RPBE": 4.72}, "with zero-point energies": {"r²SCAN": 3.78, "r²SCAN+rVV10": 3.9, "PBEsol": 5.45, "RPBE": 4.22}}}, "binding energy, eV": {"static": {"r²SCAN": 0.09, "r²SCAN+rVV10": 0.15, "PBEsol": 0.54, "RPBE": 0.26}, "with zero-point energies": {"r²SCAN": 0.06, "r²SCAN+rVV10": 0.13, "PBEsol": 0.52, "RPBE": 0.24}}, "agreement": "r²SCAN, r²SCAN+rVV10, PBEsol and RPBE put the static binding energy from 0.09 to 0.54 eV, a spread of 500% of r²SCAN's value.", "note": "The guest is hardly bound, or repelled, at the places tried near that vacancy, and one further off may bind it more.", "log₁₀ of the vacancies per host atom that would trap half of the guests": {"100 °C": {"r²SCAN": -0.5, "r²SCAN+rVV10": -1.4, "PBEsol": -6.4, "RPBE": -2.7}, "400 °C": {"r²SCAN": 0.0, "r²SCAN+rVV10": -0.4, "PBEsol": -3.2, "RPBE": -1.2}, "800 °C": {"r²SCAN": 0.4, "r²SCAN+rVV10": 0.1, "PBEsol": -1.7, "RPBE": -0.4}}, "the lone vacancy, in r²SCAN": "Its lowest form found isn't the plain one. Site with no atom of its own within 0.7 Å: Ti (3.1 Å from the emptied site). An atom of Ti (0.1 Å from the emptied site) stands on a site of Ta.", "in r²SCAN": {"form": "The guest is on a site of N, 0.43 Å from its centre. Site with no atom of its own within 0.7 Å: Ta (2.6 Å from the guest). An atom of N (1.4 Å from the guest) lies off the sites, or shares one.", "guest's nearest atoms' distances, Å": {"N": [1.38]}, "guest's Bader charge, e": -0.89, "guest's Bader volume, Å³": 8.3, "quanta of the guest's vibrations, meV": [73, 88, 139], "relaxation volume, Å³": 3.5, "strain energy of the fixed cell, eV": 0.01, "atoms around the guest (x y z from it, Å)": "N 0.00 0.00 -1.38; Ti 0.00 0.00 1.92; Ti 2.01 0.00 -0.61; Ti -2.01 0.00 -0.61; Ta 0.00 -2.03 -0.60; Ta 0.00 2.03 -0.60; N -2.20 -0.01 1.72; N 2.20 0.01 1.72; N -0.01 2.20 1.73; N 0.01 -2.20 1.73; N 2.17 -2.15 -0.45; N -2.17 2.15 -0.45; N -2.17 -2.16 -0.45; N 2.17 2.16 -0.45"}}, "at the Ti vacancy": {"lone vacancy's formation energy, eV": {"r²SCAN": 0.96, "r²SCAN+rVV10": 1.18, "PBEsol": 2.03, "RPBE": 1.03}, "solution energy, with the making of the vacancy, eV": {"from diamond": {"static": {"r²SCAN": 4.58, "r²SCAN+rVV10": 4.81, "PBEsol": 5.83, "RPBE": 4.6}}, "from CH₄, leaving H₂": {"static": {"r²SCAN": 5.93, "r²SCAN+rVV10": 6.03, "PBEsol": 7.12, "RPBE": 6.05}, "with zero-point energies": {"r²SCAN": 5.39, "r²SCAN+rVV10": 5.49, "PBEsol": 6.59, "RPBE": 5.53}}}, "binding energy, eV": {"static": {"r²SCAN": 0.21, "r²SCAN+rVV10": 0.29, "PBEsol": 0.77, "RPBE": 0.38}, "with zero-point energies": {"r²SCAN": 0.21, "r²SCAN+rVV10": 0.29, "PBEsol": 0.77, "RPBE": 0.38}}, "agreement": "r²SCAN, r²SCAN+rVV10, PBEsol and RPBE put the static binding energy from 0.21 to 0.77 eV, a spread of 267% of r²SCAN's value.", "log₁₀ of the vacancies per host atom that would trap half of the guests": {"100 °C": {"r²SCAN": -3.7, "r²SCAN+rVV10": -4.8, "PBEsol": -11.1, "RPBE": -5.9}, "400 °C": {"r²SCAN": -2.3, "r²SCAN+rVV10": -2.9, "PBEsol": -6.4, "RPBE": -3.6}, "800 °C": {"r²SCAN": -1.7, "r²SCAN+rVV10": -2.0, "PBEsol": -4.2, "RPBE": -2.4}}, "in r²SCAN": {"form": "The guest is on a site of N, 0.11 Å from its centre. Site with no atom of its own within 0.7 Å: Ti (2.1 Å from the guest). An atom of N (1.3 Å from the guest) lies off the sites, or shares one.", "guest's nearest atoms' distances, Å": {"N": [1.35]}, "guest's Bader charge, e": -0.76, "guest's Bader volume, Å³": 8.9, "quanta of the guest's vibrations, meV": [60, 70, 123], "relaxation volume, Å³": 4.5, "strain energy of the fixed cell, eV": 0.02, "atoms around the guest (x y z from it, Å)": "N 0.61 0.61 -1.04; Ti 0.02 -2.13 0.15; Ta -2.14 0.00 0.17; Ti 0.02 2.21 0.08; Ta 0.07 0.05 2.22; Ta 2.25 -0.01 0.09; N 0.07 -2.16 -2.01; N -2.15 0.05 -2.03; N -2.14 -2.18 0.12; N -2.13 2.23 0.11; N 0.04 -2.10 2.26; N 2.24 -2.16 0.12; N -2.08 0.10 2.33; N 0.08 2.20 2.24; N 2.26 2.25 0.16; N 2.23 0.02 2.28; N -0.07 2.53 -2.16; N 2.53 -0.07 -2.18; Ta 1.94 1.92 -1.96"}}}, "notes_on_the_results": {"doubts": ["In r²SCAN, vacancies of all its elements, in the crystal's own proportions, cost only -0.56 eV each. So the real crystal is probably full of them, and the ideal one may describe it poorly."]}, "run_times": ["a perfect crystal, relaxed in r²SCAN in VASP, 5 runs (1 to 8 atoms): 60 to 2,772 s each on 32 vCPUs (AMD EPYC, Intel Xeon).", "a perfect crystal, relaxed in PBEsol in VASP, 4 runs (1 to 8 atoms): 49 to 1,221 s each on 32 vCPUs (AMD EPYC, Intel Xeon).", "a perfect crystal, relaxed in RPBE in VASP, 4 runs (1 to 8 atoms): 35 to 1,261 s each on 32 vCPUs (AMD EPYC, Intel Xeon).", "a perfect crystal, relaxed in r²SCAN+rVV10 in VASP, 4 runs (1 to 8 atoms): 68 to 1,289 s each on 32 vCPUs (AMD EPYC).", "a reference gas, relaxed in r²SCAN in VASP, with its vibrations, 3 runs (2 to 5 atoms): 197 to 443 s each on 16 vCPUs (AMD EPYC).", "a reference gas, relaxed in PBEsol in VASP, with its vibrations, 3 runs (2 to 5 atoms): 131 to 223 s each on 16 vCPUs (AMD EPYC).", "a reference gas, relaxed in RPBE in VASP, with its vibrations, 3 runs (2 to 5 atoms): 90 to 269 s each on 16 vCPUs (AMD EPYC, Intel Xeon).", "a reference gas, relaxed in r²SCAN+rVV10 in VASP, with its vibrations, 3 runs (2 to 5 atoms): 550 to 2,214 s each on 16 vCPUs (AMD EPYC).", "single points in r²SCAN and r²SCAN+rVV10 in VASP, with Bader charges by critic2, and r²SCAN's levels on the fine mesh, 14 runs (127 to 129 atoms): 4,328 to 12,745 s each on 32 vCPUs (AMD EPYC, Intel Xeon).", "a PBEsol single point in VASP, on the coarse mesh, 14 runs (127 to 129 atoms): 917 to 1,618 s each on 16 vCPUs (AMD EPYC, Intel Xeon).", "a RPBE single point in VASP, on the coarse mesh, 14 runs (127 to 129 atoms): 801 to 2,076 s each on 16 vCPUs (AMD EPYC).", "a search for forms and paths with the learned potential PET-OMat-S 1.0, which only proposes structures (129 atoms): 2,480 s on 8 vCPUs (Intel Xeon).", "a search for forms and paths with the learned potential PET-MAD-S 1.6, which only proposes structures (129 atoms): 6,559 s on 8 vCPUs (AMD EPYC).", "the choice of the next runs, with any further paths from the learned potential PET-OMat-S 1.0, 11 runs: 5 to 303 s each on 4 vCPUs (AMD EPYC, Intel Xeon).", "a r²SCAN single point in VASP, to screen a proposed structure, 141 runs (127 to 129 atoms): 550 to 2,190 s each on 16 vCPUs (AMD EPYC, Intel Xeon).", "a r²SCAN relaxation in VASP, with the guest's force constants, 11 runs (128 to 129 atoms): 3,747 to 9,470 s each on 32 vCPUs (AMD EPYC, Intel Xeon).", "a r²SCAN search for a saddle in VASP, with the guest's force constants and a descent to its ends, 13 runs (129 atoms): 2,666 to 26,073 s each on 32 vCPUs (AMD EPYC, Intel Xeon).", "a r²SCAN search for a saddle in VASP, from an elastic band, with the guest's force constants and a descent to its ends, 4 runs (129 atoms): 8,460 to 28,069 s each on 32 vCPUs (AMD EPYC, Intel Xeon).", "the choice of the next runs, with any further paths from the learned potential PET-OMat-S 1.0, 5 runs: 10 to 522 s each on 16 vCPUs (AMD EPYC 9755, Intel Xeon 6975P-C).", "PBEsol single points in VASP, with and without spin, 5 runs (128 to 129 atoms): 1,963 to 2,767 s each on 16 vCPUs (AMD EPYC).", "a search for single sites' forms with the learned potential PET-MAD-S 1.6, which only proposes structures, 3 runs (127 atoms): 771 to 853 s each on 4 vCPUs (AMD EPYC).", "a search for single sites' forms with the learned potential PET-OMat-S 1.0, which only proposes structures, 6 runs (127 atoms): 65 to 611 s each on 4 vCPUs (AMD EPYC, Intel Xeon).", "a r²SCAN relaxation in VASP, 6 runs (127 atoms): 3,758 to 7,790 s each on 32 vCPUs (AMD EPYC, Intel Xeon).", "a search for the guest's forms at a vacancy with the learned potential PET-OMat-S 1.0, which only proposes structures, 6 runs (128 atoms): 154 to 660 s each on 8 vCPUs (AMD EPYC, Intel Xeon).", "a search for the guest's forms at a vacancy with the learned potential PET-MAD-S 1.6, which only proposes structures, 3 runs (128 atoms): 172 to 484 s each on 8 vCPUs (AMD EPYC, Intel Xeon)."]}